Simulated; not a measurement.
{"series": "Local modes of Ti_Mg–H_i in rock-salt MgO, by charge", "what_changes": "the charge", "about": "These values are gathered from the members' own records, and the series may have further members that aren't given here. A pair of members is compared in the methods that have both. The methods disagree on it if two put it in opposite orders, each by more than any stated margin, and it's otherwise too close to tell if one is within that margin. Signs are counted likewise. A percentage is null where the mean size is within the margin. Agreement between methods doesn't show that they're right.", "quantities": [{"quantity": "the harmonic wavenumber of the highest local vibrational mode of the defect's light atoms and their neighbours, in cm⁻¹", "methods_and_checks": ["Plane-wave PAW DFT in VASP, by finite displacements, in cells of 64 to 224 sites. Each method relaxes the defect itself, on one fixed lattice. A mode counts as local only outside the host's phonon bands, so a defect with none may still vibrate faster than one whose mode lies in a gap between them. Another method's value is for the mode that is highest in r²SCAN, though it may not be that method's own highest. It's r²SCAN's value times their ratio, which may be from a smaller cell or fewer k-points. A small v is a vacancy. For modes of H, r²SCAN passed a check against 43 measured lines, mostly stretches, in Si, Ge, III–V and II–VI compounds and oxides. Taking the anharmonic fundamental where one is given, it was 3.3% off on average and 12% at worst, and its changes between defects in one host were 15% off, with the right sign in all 61 that were over 3%. Ten of those stretches have only a harmonic value, which was 5% too high on average. With the same anharmonic shifts, HSE06 was about 4% off (mostly too high), PBEsol 6% (mostly too low) and RPBE 3%."], "members": [{"member": "-1", "note": "In r²SCAN it lies 182% above the host's phonon bands. The light atom with the largest share is H (98%), which is nearest to Ti at 1.67 Å and Mg at 1.79 Å.", "r²SCAN": 1978.0, "HSE06": 1959.0, "PBEsol": 1958.0, "RPBE": 1973.0}, {"member": "0", "note": "In r²SCAN it lies 192% above the host's phonon bands. The light atom with the largest share is H (98%), which is nearest to Ti at 1.62 Å and Mg at 1.84 Å.", "r²SCAN": 2055.0, "HSE06": 2053.0, "PBEsol": 2013.0, "RPBE": 2028.0}, {"member": "+1", "note": "In r²SCAN it lies 203% above the host's phonon bands. The light atom with the largest share is H (98%), which is nearest to Ti at 1.56 Å and Mg at 1.92 Å.", "r²SCAN": 2128.0, "HSE06": 2174.0, "PBEsol": 2060.0, "RPBE": 2079.0}], "agreement": {"margin": 10.0, "all methods": {"on_each_member's_sign": {"agree": 3, "disagree": 0}, "on_each_pair's_order": {"agree": 3, "disagree": 0}}, "HSE06 against r²SCAN": {"on_each_member's_sign": {"agree": 3, "disagree": 0}, "on_each_pair's_order": {"agree": 3, "disagree": 0}, "mean_difference": 8.33, "mean_absolute_difference_as_percent_of_the_mean_size": 1.1, "mean_absolute_difference_in_changes_between_members_as_percent_of_their_mean_size": 43.3}, "PBEsol against r²SCAN": {"on_each_member's_sign": {"agree": 3, "disagree": 0}, "on_each_pair's_order": {"agree": 3, "disagree": 0}, "mean_difference": -43.3, "mean_absolute_difference_as_percent_of_the_mean_size": 2.1, "mean_absolute_difference_in_changes_between_members_as_percent_of_their_mean_size": 32.0}, "RPBE against r²SCAN": {"on_each_member's_sign": {"agree": 3, "disagree": 0}, "on_each_pair's_order": {"agree": 3, "disagree": 0}, "mean_difference": -27.0, "mean_absolute_difference_as_percent_of_the_mean_size": 1.3, "mean_absolute_difference_in_changes_between_members_as_percent_of_their_mean_size": 29.3}}}]}